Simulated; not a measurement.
{"series": "Adsorption of the methylsilanes on W(110), with half a layer of O in threefold hollows (2×1)", "what_changes": "the number of methyl groups", "about": "These values are gathered from the members' own records, and the series may have further members that aren't given here. A pair of members is compared in the methods that have both. The methods disagree on it if two put it in opposite orders, each by more than any stated margin, and it's otherwise too close to tell if one is within that margin. Signs are counted likewise. A percentage is null where the mean size is within the margin. Agreement between methods doesn't show that they're right.", "quantities": [{"quantity": "adsorption energy, in eV", "methods_and_checks": ["Plane-wave PAW DFT, with one adsorbate in a periodic slab's cell. A learned potential proposed the poses, r²SCAN+rVV10 relaxed the best, and the other functionals took its lowest structure, which they relaxed again on metals and left as it was elsewhere, so another form may be lower in them. Each value is for the lowest structure found in which the adsorbate stays whole, counted from the clean slab and the free adsorbate, and is negative for binding. A member that reacted in every start, or in effect in its lowest structure, is missing. Reactions weren't searched for and no barrier was calculated, so a member with no remark on a lower product may be only metastable too. Members can also differ in their cell, as each one's coverage shows, and unlike surfaces in their slab's thickness and in how fully they're ended."], "members": [{"member": "SiHMe3", "note": "0.9 per nm²; H bonded to the surface's W at 1.95 Å; its class is unchecked against measurements", "r²SCAN+rVV10": -0.91, "rev-vdW-DF2": -0.79, "vdW-DF2": -0.62}, {"member": "SiMe4", "note": "0.9 per nm²; no bond to the surface; its class is unchecked against measurements", "r²SCAN+rVV10": -0.5, "rev-vdW-DF2": -0.42, "vdW-DF2": -0.4}], "agreement": {"margin": 0.05, "all methods": {"on_each_member's_sign": {"agree": 2, "disagree": 0}, "on_each_pair's_order": {"agree": 1, "disagree": 0}}, "rev-vdW-DF2 against r²SCAN+rVV10": {"on_each_member's_sign": {"agree": 2, "disagree": 0}, "on_each_pair's_order": {"agree": 1, "disagree": 0}, "mean_difference": 0.1, "mean_absolute_difference_as_percent_of_the_mean_size": 14.2, "mean_absolute_difference_in_changes_between_members_as_percent_of_their_mean_size": 9.8}, "vdW-DF2 against r²SCAN+rVV10": {"on_each_member's_sign": {"agree": 2, "disagree": 0}, "on_each_pair's_order": {"agree": 1, "disagree": 0}, "mean_difference": 0.195, "mean_absolute_difference_as_percent_of_the_mean_size": 27.7, "mean_absolute_difference_in_changes_between_members_as_percent_of_their_mean_size": 46.3}}}]}